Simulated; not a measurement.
{"material": "Pnnm FeSe₂(001) on C2/c Nb₂O₅(100)", "family": "junctions of semiconductors and insulators", "design": {"substrate": "Nb2O5", "film": "FeSe2", "fit": 1}, "method": "One abrupt interface between two stoichiometric slabs in vacuum, at 0 K, with the film strained to the substrate. Indices are on the axes of each space group's standard setting. Each crystal was relaxed beforehand in r²SCAN+rVV10 in VASP. The learned potential PET-MAD ranked its faces and endings, and with D3 chose the arrangement, and but for magnetic metals and some other magnets set the film's thinning and inner displacements and each slab's far face, which DFT holds as they are. r²SCAN+rVV10 in our DFT code (PAW, 480 eV, dipole correction) relaxed up to 6 Å on each side of the interface, and the same atoms of each slab alone, for up to three pairs of endings. The values are those of the pair with the highest work of separation less the cost of its two cuts, which is the potential's less what the bare slabs gain in DFT. Band edges are those of the unstrained bulk crystals in HSE06, plus any spin–orbit shift, lined up by the atoms' potentials in each slab's middle, and followed to the interface along any field there. The spin–orbit shifts of Nb₂O₅ and FeSe₂ are from r²SCAN in VASP.", "check_against_measurements": {"summary": "The valence offsets were compared with published measurements on 103 pairs, whatever face was measured, and the conduction offsets on 40, many of them derived from measured gaps. They were 0.91 and 0.93 eV off (root mean square). Half of the valence offsets were within 0.38 eV, but 19 missed by over 1 eV, and the worst by 3.9 eV. Sorted afterwards, those with a face that is said to be made neutral by a partly filled plane, or with a warning of a field, did no better than predicting no change, and those with a gap of over 6 eV were about 1.2 eV off. The work and the dipole are unchecked. About a fifth of the library was added after this comparison: most of its magnets, ordered alloys and semimetals, every crystal of over 24 atoms, and those with Pr, Nd or a noble gas.", "properties": {"valence offset": {"bar": "missed, with a mean error in a change of 0.92 eV, against a bar of 0.35 and 1.76 for predicting no change", "least_change_taken_as_resolved": "0.95 eV"}, "conduction offset": {"bar": "missed, with a mean error in a change of 0.70 eV, against a bar of 0.35 and 1.42 for predicting no change", "least_change_taken_as_resolved": "0.95 eV"}}}, "known_limit": "Our DFT code often warns that a k-mesh, which is shifted off Γ, lacks the crystal's symmetry. For 107 bulk crystals with that warning, the HSE06 gaps were within 0.1 eV of VASP's. Its effect on the slabs is untested.", "warnings": ["Nothing tests how far the two crystals would react in time, or whether this interface could be grown. Other faces, endings or oxygen contents can give very different values."], "caution": "Some of these results are doubtful; see the notes after them.", "substrate": {"formula": "Nb2O5", "space_group": "C2/c", "lattice_lengths_A": [12.77, 4.868, 5.545], "face": "(100)", "cells_in_the_ending": 1, "outer_planes_before_relaxing": "O₂, Nb₂ at 0.8 Å, O₂ at 1.2 Å, O₂ at 2.5 Å", "on_the_relaxed_bare_face": "each element's outermost atom lies at a depth of 0.0 Å for O and 0.8 Å for Nb", "hse06_gap_eV": 4.1, "r2scan_rvv10_gap_without_spin_orbit_coupling_eV": 3.09, "spin_orbit_coupling_included": true, "bare_ionisation_energy_eV": 8.78, "bare_electron_affinity_eV": 4.68}, "film": {"formula": "FeSe2", "space_group": "Pnnm", "lattice_lengths_A": [4.77, 5.745, 3.572], "face": "(001)", "cells_in_the_ending": 1, "outer_planes_before_relaxing": "FeSe₂, FeSe₂ at 1.8 Å", "on_the_relaxed_bare_face": "each element's outermost atom lies at a depth of 0.0 Å for Se and 0.3 Å for Fe", "note": "The lattice lengths are the unstrained crystal's, and the bare levels the strained film's.", "hse06_gap_eV": 1.55, "r2scan_rvv10_gap_without_spin_orbit_coupling_eV": 0.79, "spin_orbit_coupling_included": true, "bare_ionisation_energy_eV": 5.6, "bare_electron_affinity_eV": 4.05}, "fit": "1 cell of FeSe₂(001) on 1 of Nb₂O₅(100), with [100] along [010], in 27.0 Å² and 81 atoms; the film is strained by +2.1% and −3.5% in the plane and +0.0% along its normal", "values": {"valence_offset_eV": 2.86, "conduction_offset_eV": 0.32, "work_of_separation_J_per_m2": 0.75, "shortest_distance_across_A": 2.0, "interface_dipole_eV": -0.31, "alignment": "staggered (type II), with the lower conduction edge in Nb₂O₅ and the higher valence edge in FeSe₂"}, "standard_errors": {}, "definitions": {"valence_offset_eV": "The film's valence edge less the substrate's.", "conduction_offset_eV": "The film's conduction edge less the substrate's.", "work_of_separation_J_per_m2": "The energy to part the interface into two relaxed slabs, with the film still strained.", "shortest_distance_across_A": "The shortest distance between an atom of the substrate and one of the film.", "interface_dipole_eV": "How far joining raises the film's levels against the substrate's, from where a common vacuum level puts them."}, "search": ["the learned potential PET-MAD, with D3's dispersion, relaxed 32 placings, and has a work of separation of 0.73 J/m² for this one", "Nb₂O₅ ends, before relaxing and in one cell of its face, in O₂, Nb₂ at 0.8 Å, O₂ at 1.2 Å, O₂ at 2.5 Å", "FeSe₂ ends, before relaxing and in one cell of its face, in FeSe₂, FeSe₂ at 1.8 Å"], "other_endings": [], "bonding": "shortest distance across 2.00 Å (Fe–O, the film's atom first); contacts within 1.17 times their covalent radii and 0.7 Å of both atoms' shortest: Fe–O 3.7 per nm² at 2.00 Å, Se–Nb 7.4 per nm² at 2.94–3.00 Å", "structure": {"cell_A": [[4.868, 0.0, 0.0], [0.0, 5.545, 0.0], [0.0, 0.0, 56.0]], "symbols": "O O Nb Nb O O O O O O Nb Nb O O O O Nb Nb O O O O O O Nb Nb O O O O Nb Nb O O O O O O Nb Nb O O Fe Se Se Fe Se Se Fe Se Se Fe Se Se Fe Se Se Fe Se Se Fe Se Se Fe Se Se Fe Se Se Fe Se Se Fe Se Se Fe Se Se Fe Se Se", "substrate_atoms": 42, "positions_from_the_learned_potential_A": [[0.14, 5.12, 7.47], [4.73, 2.35, 7.47], [1.08, 3.54, 8.27], [3.78, 0.77, 8.27], [2.33, 2.12, 8.25], [2.54, 4.9, 8.25], [4.35, 0.87, 10.06], [0.51, 3.64, 10.06], [2.71, 2.78, 11.4], [2.15, 0.01, 11.4], [3.68, 1.32, 11.8], [1.18, 4.09, 11.8], [4.52, 4.97, 12.6], [0.35, 2.2, 12.6], [2.79, 1.14, 13.7], [2.08, 3.91, 13.7], [3.61, 4.81, 14.51], [1.26, 2.03, 14.51], [4.59, 3.34, 14.89], [0.28, 0.57, 14.89], [1.95, 2.5, 16.23], [2.92, 5.27, 16.23], [0.28, 4.43, 17.57], [4.59, 1.66, 17.57], [1.26, 2.97, 17.96], [3.61, 0.19, 17.96], [2.08, 1.09, 18.77], [2.79, 3.86, 18.77], [0.37, 2.79, 19.87], [4.52, 0.04, 19.89], [1.2, 0.91, 20.67], [3.68, 3.67, 20.64], [2.15, 4.98, 21.09], [2.75, 2.2, 21.05], [4.35, 4.08, 22.39], [0.63, 1.45, 22.46], [2.89, 0.32, 24.11], [2.45, 2.96, 24.3], [3.85, 4.31, 24.17], [1.23, 1.48, 24.22], [4.86, 2.54, 25.23], [0.56, 5.23, 24.63], [0.3, 2.79, 48.22], [4.18, 4.81, 48.53], [1.29, 0.79, 48.53], [2.74, 0.02, 46.74], [1.71, 3.54, 46.67], [3.75, 2.05, 46.67], [0.3, 2.8, 44.93], [4.12, 4.86, 44.94], [1.35, 0.74, 44.94], [2.74, 0.03, 43.15], [1.69, 3.51, 43.15], [3.78, 2.09, 43.15], [0.3, 2.8, 41.37], [4.12, 4.86, 41.37], [1.35, 0.74, 41.37], [2.74, 0.03, 39.58], [1.69, 3.51, 39.58], [3.78, 2.09, 39.58], [0.3, 2.8, 37.8], [4.12, 4.86, 37.8], [1.35, 0.74, 37.8], [2.74, 0.03, 36.01], [1.69, 3.51, 36.01], [3.78, 2.09, 36.01], [0.3, 2.8, 34.23], [4.12, 4.86, 34.23], [1.35, 0.74, 34.23], [2.74, 0.03, 32.44], [1.69, 3.51, 32.44], [3.78, 2.09, 32.44], [0.3, 2.8, 30.66], [4.13, 4.86, 30.66], [1.35, 0.74, 30.66], [2.74, 0.02, 28.88], [1.69, 3.52, 28.9], [3.78, 2.08, 28.88], [0.3, 2.78, 27.24], [4.16, 4.85, 27.15], [1.3, 0.75, 27.19]], "relaxed_positions_A": [[0.14, 5.12, 7.47], [4.73, 2.35, 7.47], [1.08, 3.54, 8.27], [3.78, 0.77, 8.27], [2.33, 2.12, 8.25], [2.54, 4.9, 8.25], [4.35, 0.87, 10.06], [0.51, 3.64, 10.06], [2.71, 2.78, 11.4], [2.15, 0.01, 11.4], [3.68, 1.32, 11.8], [1.18, 4.09, 11.8], [4.52, 4.97, 12.6], [0.35, 2.2, 12.6], [2.79, 1.14, 13.7], [2.08, 3.91, 13.7], [3.61, 4.81, 14.51], [1.26, 2.03, 14.51], [4.59, 3.34, 14.89], [0.28, 0.57, 14.89], [1.95, 2.5, 16.23], [2.92, 5.27, 16.23], [0.28, 4.43, 17.57], [4.59, 1.66, 17.57], [1.26, 2.97, 17.96], [3.61, 0.19, 17.96], [2.08, 1.09, 18.77], [2.79, 3.86, 18.77], [0.37, 2.8, 19.86], [4.52, 0.04, 19.87], [1.19, 0.93, 20.69], [3.7, 3.69, 20.66], [2.16, 5.0, 21.08], [2.75, 2.21, 21.04], [4.36, 4.07, 22.39], [0.62, 1.45, 22.44], [2.92, 0.36, 24.07], [2.47, 2.98, 24.27], [3.86, 4.35, 24.2], [1.25, 1.5, 24.23], [4.87, 2.55, 25.23], [0.6, 5.23, 24.57], [0.27, 2.79, 48.24], [4.15, 4.8, 48.54], [1.26, 0.78, 48.55], [2.71, 0.02, 46.75], [1.69, 3.53, 46.69], [3.73, 2.05, 46.68], [0.27, 2.79, 44.95], [4.09, 4.85, 44.96], [1.32, 0.73, 44.96], [2.71, 0.02, 43.17], [1.66, 3.51, 43.17], [3.75, 2.08, 43.17], [0.27, 2.79, 41.38], [4.09, 4.85, 41.38], [1.32, 0.73, 41.38], [2.71, 0.02, 39.6], [1.66, 3.51, 39.6], [3.75, 2.08, 39.6], [0.27, 2.79, 37.81], [4.09, 4.85, 37.81], [1.32, 0.73, 37.81], [2.71, 0.02, 36.03], [1.66, 3.51, 36.03], [3.75, 2.08, 36.03], [0.27, 2.79, 34.24], [4.09, 4.85, 34.24], [1.32, 0.73, 34.24], [2.71, 0.02, 32.46], [1.66, 3.51, 32.46], [3.75, 2.08, 32.46], [0.27, 2.79, 30.69], [4.09, 4.85, 30.67], [1.32, 0.74, 30.67], [2.7, 0.03, 28.87], [1.65, 3.51, 28.91], [3.76, 2.08, 28.9], [0.26, 2.79, 27.2], [4.11, 4.85, 27.09], [1.29, 0.75, 27.13]], "largest_force_eV_per_A": 0.033}, "notes_on_the_results": {"warnings": ["Alone, the slab of FeSe₂ has states deep in its gap, as a face that isn't fully reconstructed does. Its bare levels, the dipole and the work may therefore be far from a real surface's, and so may the line-up where the crystals hardly bond.", "The joined cell has next to no gap in r²SCAN, so the offsets depend on how the states there are filled.", "The comparison with measurements had no search of the whole zone, and took every spin–orbit shift from r²SCAN, so it doesn't test how the edges of FeSe₂ are found here."]}, "run_times": ["structure search with the learned potential PET-MAD and D3 (81 atoms): 188 s on 16 vCPUs (AMD EPYC).", "r²SCAN+rVV10 potentials and edges of a bulk crystal in our DFT code, 2 runs (6 to 14 atoms): 6 to 8 s each on 16 vCPUs (AMD EPYC, Intel Xeon).", "HSE06 band edges of a bulk crystal in our DFT code, 2 runs (6 to 14 atoms): 12 to 19 s each on 16 vCPUs (AMD EPYC, Intel Xeon).", "r²SCAN+rVV10 relaxation of a slab in our DFT code, 3 runs (39 to 81 atoms): 62 to 1,356 s each on 16 vCPUs (Intel Xeon).", "r²SCAN+rVV10 single point of a slab in our DFT code, 3 runs (39 to 81 atoms): 30 to 403 s each on 16 vCPUs (Intel Xeon).", "HSE06 band edges of Nb₂O₅, at listed points and over the zone, in our DFT code (14 atoms): 18 s on 16 vCPUs (AMD EPYC).", "HSE06 band edges of FeSe₂, at listed points and over the zone, in our DFT code (6 atoms): 11 s on 16 vCPUs (AMD EPYC)."]}